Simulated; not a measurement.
{"film": "amorphous In–Ga–Zn oxide (In:Ga:Zn = 1:3:2)", "defect": "one added O", "series": "Added O atoms in amorphous In–Ga–Zn oxide (In:Ga:Zn = 1:3:2), from site to site", "method": "Plane-wave PAW DFT in our DFT code, at the one k-point (¼, ¼, ¼) and at the film's own fixed lattice. r²SCAN found the structures, with the middle of a smooth cutoff at 330 eV in the searches and then at 540 eV. HSE06, DD-PBE0 and HISS are single points at those structures, at 510 eV. DD-PBE0 has 1/ε∞ = 0.294 of exact exchange, by the film's calculated ε∞, and HISS is a double range-separated hybrid. An even number of electrons was relaxed without spin, and then tested for a lower magnetic state in r²SCAN, but in the hybrids only at a peroxide's saddles with a narrow gap. \"HSE06, relaxed\" is no single point, but has each structure converged again in HSE06. At each charge DFT relaxed starting structures about the site. Where a first round of those gave a form of the wanted sort, with an even number of electrons, a learned potential proposed more. The lowest form of that sort was taken, which needn't be the lowest in the cell. Where hops were searched, it then settled, step by step, into any lower minimum that it reaches with its charge kept, either over less than 0.2 eV or, if that minimum is no hop away, by a way no higher than its lowest hop. The film wasn't annealed about it. At −2 the added O is an oxide ion like the rest, and is taken to be the one that is left over when all O are matched to the perfect film's sites by the least movement. At 0 two O are bonded, as a peroxide. The first starts lay within about 3.5 Å of the chosen O, and were followed wherever they relaxed to. The charge −1, which has one hole within 4.2 Å of the added O, was searched from their forms. A single hole counts as trapped if two atoms have at least 0.45 of its spin in r²SCAN, by Hirshfeld's moments. r²SCAN tends to spread a hole, and to distort the film too little about it. It may find none where a hybrid would, and the hybrids' single points may bind one too weakly. That, or a missed form, would make the correlation energy U too low. So a hole was also relaxed in HSE06 directly, with the metals pushed back from one O near the defect, and the spin set there. It began from r²SCAN's lowest minimum, or from the form with no hole, and r²SCAN's starts may include its result. In \"HSE06, relaxed\", levels and comparisons between sites take the lower of the two forms, unless that hole went over 4.2 Å away. Where it's over 0.1 eV the lower, those comparisons leave out the other methods' values that involve this charge, as a film's means always do. They leave out those values in every method where HSE06's hole didn't stay at the defect, and r²SCAN's lies over 0.2 eV above one that spread or went elsewhere. A hop moves the defect by over 1.5 Å, or changes which anions are bonded to each other. It keeps its charge all the way, and in r²SCAN has a barrier back of at least 0.15 eV. Ways on which the charge leaves for a band weren't aimed at, and don't count. An oxide ion often moves by pushing on the next, so any O within 3 Å of it may make that move. But where the spare's own place moves no more than 1.5 Å, it's called a rearrangement, and isn't ranked among the ion's hops. A peroxide's paths were searched without spin, so a lower one on which its two holes part would be missed. A hop's barrier is r²SCAN's highest saddle over the start, with no zero-point energy or correction for images. Where it has several, those within 0.1 eV of that one were tested too, and some lower ones, as where its prefactor is large. So was every saddle at which a peroxide's bond is over 1.6 Å long, or shared with a third O, as the hybrids raise those. Its rate adds the waiting time over any of them that lengthens the wait by a quarter or more in some method. An untested one may still be the slowest. A rate is along that one way, and counts no time in any minimum but the start. A hop's end may fall further. A single hop may be undone, so these aren't the activation energies of diffusion. Climbing-image nudged elastic bands (NEBs) ran towards the likeliest neighbouring minima. A saddle was sought at each hump, and any that converged was relaxed down both sides, until saddles, or NEBs with no hump, joined the two ends, or a few rounds had run. The lowest hops found are given, with each sort of end in turn. Rates are from harmonic transition-state theory with quantum modes and no thermal expansion, times Skodje and Truhlar's tunnelling factor for a parabolic barrier. A prefactor is one saddle's rate divided by exp(−barrier/kT), so it includes the zero-point energy, which the barrier leaves out. Every method's rate has r²SCAN's prefactor, in which any other mode within 15 cm⁻¹ of zero counts as 15. The modes are the whole cell's, at the lower cutoff. Structures and charges are r²SCAN's. A way that was still unjoined after a few rounds of NEBs was dropped, unless those put it under every joined hop, in which case more were run. In, Ga and Zn count as bonded to O, F or N within 2.65, 2.35 and 2.5 Å, and to Cl within 0.35 more. Two anions are bonded within 2.1 Å, or 2.3 with Cl. A metal's count of O leaves out an added O₂. Its bond to O is broken or made if it passes that length by 0.15 Å on both sides.", "film's_making": "The film is modelled by 8 cubic, periodic and stoichiometric cells of 168 atoms, with no surface and no hydrogen of their own. A learned potential cooled each from a melt, at 10 K/ps from 1,900 to 700 K, at no pressure. r²SCAN relaxed the cells to zero pressure, though a cube keeps a shear stress of about 1 GPa, and aged them: it put a vacancy (neutral, and +2) or a proton at each O, or a hydride beside each metal atom, relaxed, undid that and relaxed again, and kept any form that was over 0.04 eV lower with no O–O or metal–metal bond. A wider search can still find lower ones. A sputtered or ALD film isn't made so, and its structure may differ.", "known_errors": "At 14 sites of seven such defects in two compositions, r²SCAN's search was repeated with about twice the starts and paths. Two, of F and Cl in an O's place, found lower starts and hadn't ended. Of the others' 14 lowest barriers, eight stayed within 0.05 eV, and six fell, by 3 to 23%, so a lower hop is often missed. Converged again in cells four times as large, in r²SCAN at the lower cutoff, 13 barriers moved by 0.06 eV (root mean square; 4% of their mean), and one of them by about 20%. Another, which moves 26 atoms, didn't converge there. At the same structures, 94 r²SCAN barriers, none of them O₂'s, differed in VASP by 0.05 eV (root mean square; 4% of their mean), and the oxide ion's by 9%. Against the RPA at the same structures, 131 barriers of F, Cl, N₂ and the oxide ion differed by 8% in r²SCAN, 4% in HSE06, 5% in DD-PBE0 and 14% in HISS (root mean squares, over their mean of 1.3 eV). But 31 of a peroxide were on average 5% under the RPA's in r²SCAN, and 28% over it in HSE06, 33% in DD-PBE0 and 55% in HISS. These defects' prefactors weren't tested, and nor was the harmonic approximation.", "lab_check": "We know of no measured barrier or rate that is surely this defect's, so these values are unchecked.", "cell": {"atoms": "In12 Ga36 Zn24 O96", "side_Å": 12.78, "film's_density_g/cm³": 5.48}, "site": "cell 3, site 119, an O that was chosen at random, apart from its cell's others", "charges": [{"charge": "−2", "start": {"it_is": "an oxide ion", "its_anions": [{"atom": "O", "its_metals_(and_how_many_O_each_has)": "Ga at 1.90 Å (5 O), Ga at 1.90 Å (5 O), Zn at 2.05 Å (5 O)", "Bader_charge_e": -1.3}]}, "other_charges'_lowest_forms,_with_electrons_at_the_conduction_edge": {"0": {"away_Å": 1.3, "over_this_start,_with_that_move_but_no_barrier_eV": {"r²SCAN": 2.09, "HSE06": 2.38, "DD-PBE0": 3.33, "HISS": 3.13, "HSE06, relaxed": 2.44}}, "−1": {"away_Å": 0.3, "over_this_start,_with_that_move_but_no_barrier_eV": {"HSE06, relaxed": 1.46}}}, "search": "43 relaxations at neighbouring places, 31 NEBs and 22 saddles, some of which may be the same", "hops": [{"hop": "the spare oxide ion moves on", "the_spare's_place_moves,_whichever_O_takes_it,_by_Å": 5.42, "saddles_on_the_way": 2, "film's_change": {"furthest_move": "Zn by 1.61 Å", "move_over_0.5_Å": "2 Zn, 4 O and 1 Ga", "bonds_broken": "2 In–O, 1 Ga–O and 5 Zn–O", "bonds_made": "2 In–O, 1 Ga–O and 2 Zn–O"}, "saddle": {"its_unstable_mode_moves_most": "Zn", "moving_O's_metals": "Zn at 1.90 Å (3 O), Zn at 1.96 Å (4 O), In at 2.20 Å (6 O)", "atoms_within_3.5_Å_of_the_moving_O_xyz": "O 0.00 0.00 0.00; Zn 0.55 1.80 -0.24; Zn -0.64 -1.16 -1.45; In -1.87 0.60 0.99; Ga 0.84 -2.15 0.94; O -0.67 -2.53 -0.09; O -0.82 2.44 1.06; Ga 2.85 -0.19 -0.43; O 2.28 0.81 -1.84; O 2.76 0.35 1.29; O 2.33 -1.99 -0.29; O -3.00 -1.07 0.23; O -1.19 0.34 2.99; O -2.11 -0.50 -2.47; O 0.67 -1.88 -2.77; O 0.93 -1.75 2.80; O -2.97 1.44 -0.95", "imaginary_wavenumber_cm⁻¹": 61}, "end": {"it_is": "an oxide ion", "its_anions": [{"atom": "O", "its_metals_(and_how_many_O_each_has)": "Ga at 1.90 Å (5 O), Zn at 1.94 Å (4 O), Ga at 1.94 Å (5 O), In at 2.45 Å (6 O)", "Bader_charge_e": -1.32}]}, "end_over_the_start_eV": {"r²SCAN": -0.01, "HSE06": -0.06, "DD-PBE0": -0.06, "HISS": -0.12}, "barrier_eV": {"r²SCAN": 0.22, "HSE06": 0.21, "DD-PBE0": 0.21, "HISS": 0.18, "HSE06, relaxed": 0.2}, "barrier's_range_across_methods": {"eV": 0.04, "percent_of_their_mean": 19}, "zero-point_change_eV": 0.01, "rates": {"100 °C": {"prefactor_THz": 3.5, "log10_of_the_rate_per_second": {"r²SCAN": 9.5, "HSE06": 9.7, "DD-PBE0": 9.7, "HISS": 10.1, "HSE06, relaxed": 9.8}, "range_in_decades": 0.5}, "250 °C": {"prefactor_THz": 3.9, "log10_of_the_rate_per_second": {"r²SCAN": 10.5, "HSE06": 10.6, "DD-PBE0": 10.6, "HISS": 10.8, "HSE06, relaxed": 10.7}, "range_in_decades": 0.4}, "400 °C": {"prefactor_THz": 4.1, "log10_of_the_rate_per_second": {"r²SCAN": 11.0, "HSE06": 11.0, "DD-PBE0": 11.0, "HISS": 11.2, "HSE06, relaxed": 11.1}, "range_in_decades": 0.3}}, "notes": ["At the end, relaxing in HSE06 led to another structure, with a move of 0.7 Å, so that has no value."]}, {"hop": "the spare oxide ion moves on", "the_spare's_place_moves,_whichever_O_takes_it,_by_Å": 4.81, "saddles_on_the_way": 1, "film's_change": {"furthest_move": "O by 2.58 Å", "move_over_0.5_Å": "7 O", "bonds_broken": "5 Ga–O and 4 Zn–O", "bonds_made": "1 In–O, 3 Ga–O and 5 Zn–O"}, "saddle": {"its_unstable_mode_moves_most": "O", "moving_O's_metals": "Ga at 1.84 Å (5 O), Zn at 1.85 Å (4 O), Zn at 2.03 Å (5 O)", "atoms_within_3.5_Å_of_the_moving_O_xyz": "O 0.00 0.00 0.00; Ga 1.79 0.11 0.40; Zn -1.00 -0.08 -1.56; Zn -1.05 1.37 1.07; O 0.75 1.91 1.63; Zn -0.30 -1.25 2.29; O -1.98 -0.25 1.80; O 1.53 -1.39 1.72; O 0.20 -1.03 -2.72; O 2.58 -1.37 -0.69; O 2.47 1.29 -1.19; O -2.75 -1.04 -0.94; Ga -2.74 -1.69 0.91; Ga 1.55 -2.06 -2.13; O -2.64 2.12 0.20; O -1.79 1.34 -2.57; Ga 1.94 -2.84 0.59", "imaginary_wavenumber_cm⁻¹": 63}, "end": {"it_is": "an oxide ion", "its_anions": [{"atom": "O", "its_metals_(and_how_many_O_each_has)": "Ga at 1.99 Å (6 O), Zn at 2.12 Å (5 O), Zn at 2.14 Å (5 O), Zn at 2.28 Å (5 O), In at 2.36 Å (6 O)", "Bader_charge_e": -1.34}]}, "end_over_the_start_eV": {"r²SCAN": 0.32, "HSE06": 0.33, "DD-PBE0": 0.32, "HISS": 0.31, "HSE06, relaxed": 0.32}, "barrier_eV": {"r²SCAN": 0.99, "HSE06": 1.06, "DD-PBE0": 1.07, "HISS": 1.07, "HSE06, relaxed": 1.06}, "barrier's_range_across_methods": {"eV": 0.08, "percent_of_their_mean": 8}, "zero-point_change_eV": 0.0, "rates": {"100 °C": {"prefactor_THz": 21.0, "log10_of_the_rate_per_second": {"r²SCAN": 0.0, "HSE06": -1.0, "DD-PBE0": -1.2, "HISS": -1.2, "HSE06, relaxed": -1.0}, "range_in_decades": 1.1}, "250 °C": {"prefactor_THz": 23.0, "log10_of_the_rate_per_second": {"r²SCAN": 3.8, "HSE06": 3.2, "DD-PBE0": 3.0, "HISS": 3.0, "HSE06, relaxed": 3.2}, "range_in_decades": 0.8}, "400 °C": {"prefactor_THz": 24.0, "log10_of_the_rate_per_second": {"r²SCAN": 6.0, "HSE06": 5.5, "DD-PBE0": 5.3, "HISS": 5.4, "HSE06, relaxed": 5.5}, "range_in_decades": 0.6}}}], "barriers_of_the_other_hops_that_were_found,_in_r²SCAN_at_the_lower_cutoff_eV": [1.01, 1.23, 1.28], "notes": ["While its hops were searched, it settled 0.06 eV under the first search's lowest form, in r²SCAN, and they start from there."]}, {"charge": "0", "start": {"it_is": "a peroxide ion", "bonds": ["O–O at 1.492 Å"], "its_anions": [{"atom": "O", "its_metals_(and_how_many_O_each_has)": "Zn at 1.98 Å (4 O), Zn at 2.07 Å (4 O)", "Bader_charge_e": -0.69}, {"atom": "O", "its_metals_(and_how_many_O_each_has)": "Ga at 1.85 Å (4 O), Ga at 2.13 Å (5 O)", "Bader_charge_e": -0.73}]}, "other_charges'_lowest_forms,_with_electrons_at_the_conduction_edge": {"−1": {"away_Å": 1.0, "over_this_start,_with_that_move_but_no_barrier_eV": {"HSE06, relaxed": -0.98}}, "−2": {"away_Å": 1.3, "over_this_start,_with_that_move_but_no_barrier_eV": {"r²SCAN": -2.09, "HSE06": -2.38, "DD-PBE0": -3.33, "HISS": -3.13, "HSE06, relaxed": -2.44}}}, "search": "36 relaxations at neighbouring places, 15 NEBs and 17 saddles, some of which may be the same", "hops": [{"hop": "the O–O bond passes to another pair of O", "saddles_on_the_way": 2, "film's_change": {"furthest_move": "O by 1.48 Å", "move_over_0.5_Å": "1 O", "bonds_broken": "1 Zn–O", "bonds_made": "2 Ga–O"}, "saddle": {"its_unstable_mode_moves_most": "O", "bonds": ["O–O at 1.973 Å", "O–O at 1.941 Å"], "its_anions": [{"atom": "O", "its_metals_(and_how_many_O_each_has)": "Ga at 1.91 Å (5 O), Zn at 1.94 Å (4 O), In at 2.30 Å (6 O)", "Bader_charge_e": -1.04}, {"atom": "O", "its_metals_(and_how_many_O_each_has)": "Ga at 1.88 Å (5 O), Zn at 2.02 Å (4 O), Ga at 2.22 Å (5 O)", "Bader_charge_e": -1.01}, {"atom": "O", "its_metals_(and_how_many_O_each_has)": "Zn at 2.06 Å (4 O), Ga at 2.06 Å (5 O), Zn at 2.17 Å (4 O)", "Bader_charge_e": -0.72}], "moving_O's_metals": "Zn at 2.06 Å (4 O), Ga at 2.06 Å (5 O), Zn at 2.17 Å (4 O)", "atoms_within_3.5_Å_of_the_moving_O_xyz": "O 0.00 0.00 0.00; O 1.47 0.63 -1.10; O -1.07 -1.15 1.20; Zn -0.54 1.97 0.24; Ga 1.98 -0.47 0.33; Zn -1.47 -1.44 -0.68; Zn 0.55 -0.47 -2.52; O 1.72 -0.47 2.19; O 1.63 -2.33 0.40; Ga 0.37 -2.16 1.94; O -0.24 -2.23 -1.94; O -1.63 1.93 1.84; O 1.11 2.85 0.69; O -1.38 2.74 -1.38; In -2.79 0.20 1.91; O -2.95 -0.75 -1.61", "imaginary_wavenumber_cm⁻¹": 265}, "end": {"it_is": "a peroxide ion", "bonds": ["O–O at 1.521 Å"], "its_anions": [{"atom": "O", "its_metals_(and_how_many_O_each_has)": "Ga at 1.98 Å (5 O), Zn at 2.06 Å (4 O), In at 2.45 Å (6 O)", "Bader_charge_e": -0.76}, {"atom": "O", "its_metals_(and_how_many_O_each_has)": "Zn at 2.09 Å (4 O), Ga at 2.18 Å (5 O), Zn at 2.24 Å (4 O)", "Bader_charge_e": -0.7}]}, "end_over_the_start_eV": {"r²SCAN": 0.24, "HSE06": 0.37, "DD-PBE0": 0.43, "HISS": 0.62, "HSE06, relaxed": 0.36}, "barrier_eV": {"r²SCAN": 0.65, "HSE06": 1.13, "DD-PBE0": 1.26, "HISS": 1.6, "HSE06, relaxed": 1.13}, "barrier's_range_across_methods": {"eV": 0.95, "percent_of_their_mean": 82}, "zero-point_change_eV": -0.07, "rates": {"100 °C": {"prefactor_THz": 24.0, "log10_of_the_rate_per_second": {"r²SCAN": 4.5, "HSE06": -1.8, "DD-PBE0": -3.7, "HISS": -8.3, "HSE06, relaxed": -1.8}, "range_in_decades": 12.8}, "250 °C": {"prefactor_THz": 16.0, "log10_of_the_rate_per_second": {"r²SCAN": 6.9, "HSE06": 2.4, "DD-PBE0": 1.1, "HISS": -2.2, "HSE06, relaxed": 2.4}, "range_in_decades": 9.2}, "400 °C": {"prefactor_THz": 14.0, "log10_of_the_rate_per_second": {"r²SCAN": 8.2, "HSE06": 4.7, "DD-PBE0": 3.7, "HISS": 1.1, "HSE06, relaxed": 4.7}, "range_in_decades": 7.1}}}], "barriers_of_the_other_hops_that_were_found,_in_r²SCAN_at_the_lower_cutoff_eV": [0.92, 1.04, 1.24, 1.4, 1.43, 1.9], "notes": ["In r²SCAN, HSE06, DD-PBE0, HISS and relaxed HSE06, another charge's lowest form lies under the top of every hop that was found, so it may sooner change its charge in a film that has free electrons. Doing so in place may take more."]}], "note_on_the_runs": "A run of rough relaxations has up to four, with the time of all and the steps of the longest.", "run_times": ["rough r²SCAN relaxations of a search, in our DFT code, 21 runs (169 atoms): 192 to 1,759 s each on 4 vCPUs (AMD EPYC, AMD EPYC 9755, Intel Xeon).", "rough r²SCAN bands, with their saddles and descents, in our DFT code, 46 runs (169 atoms): 191 to 4,501 s each on 4 vCPUs (AMD EPYC, AMD EPYC 9755, Intel Xeon).", "r²SCAN saddle search and single point, in our DFT code, 3 runs (169 atoms): 494 to 777 s each on 8 vCPUs (Intel Xeon).", "single points in HSE06, DD-PBE0, HISS, with the search for lower states, in our DFT code, 6 runs (169 atoms): 38 to 53 s each on one H100.", "HSE06 saddle search and single point, in our DFT code, 3 runs (169 atoms): 29 to 30 s each on one H100.", "r²SCAN relaxation and single point, in our DFT code, 3 runs (169 atoms): 382 to 652 s each on 8 vCPUs (Intel Xeon).", "HSE06 relaxation and single point, in our DFT code, 3 runs (169 atoms): 22 to 24 s each on one H100.", "the whole cell's rough r²SCAN force constants, by finite differences, in our DFT code, 6 runs (169 atoms): 173 to 252 s each on one H100.", "single points in r²SCAN, HSE06, DD-PBE0, HISS, with the search for lower states, in our DFT code, 2 runs (169 atoms): 39 to 42 s each on one H100."]}